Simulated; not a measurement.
{"series": "Adsorption of the compounds MCl5 on Si(100)-(2×1), with one NH₂ and one H on each dimer, and every NH₂ on the same side of the row", "what_changes": "the central atom M", "about": "These values are gathered from the members' own records, and the series may have further members that aren't given here. A pair of members is compared in the methods that have both. The methods disagree on it if two put it in opposite orders, each by more than any stated margin, and it's otherwise too close to tell if one is within that margin. Signs are counted likewise. A percentage is null where the mean size is within the margin. Agreement between methods doesn't show that they're right.", "quantities": [{"quantity": "adsorption energy, in eV", "methods_and_checks": ["Plane-wave PAW DFT, with one adsorbate in a periodic slab's cell. A learned potential proposed the poses, r²SCAN+rVV10 relaxed the best, and the other functionals took its lowest structure, which they relaxed again on metals and left as it was elsewhere, so another form may be lower in them. Each value is for the lowest structure found in which the adsorbate stays whole, counted from the clean slab and the free adsorbate, and is negative for binding. A member that reacted in every start, or in effect in its lowest structure, is missing. Reactions weren't searched for and no barrier was calculated, so a member with no remark on a lower product may be only metastable too. Members can also differ in their cell, as each one's coverage shows, and unlike surfaces in their slab's thickness and in how fully they're ended."], "members": [{"member": "MoCl5", "note": "0.8 per nm²; Cl bonded to the surface's Si at 2.12 Å, hydrogen-bonded, with 1 Mo–Cl bond much stretched, in effect a substitution, in which an H of the slab has moved from Si to N; its class is unchecked against measurements; its own record has a doubt", "r²SCAN+rVV10": -2.34, "rev-vdW-DF2": -1.76, "RPBE-D3": -1.91, "HSE06-D3": -3.11, "ωB97M-V": -3.22}, {"member": "TaCl5", "note": "0.8 per nm²; Ta bonded to the surface's N at 2.27 Å, hydrogen-bonded; its class is unchecked against measurements", "r²SCAN+rVV10": -1.62, "rev-vdW-DF2": -1.49, "RPBE-D3": -1.5, "HSE06-D3": -1.79, "ωB97M-V": -1.76}, {"member": "WCl5", "note": "0.8 per nm²; W bonded to the surface's N at 2.22 Å, hydrogen-bonded; its class is unchecked against measurements; its own record has a doubt", "r²SCAN+rVV10": -1.69, "rev-vdW-DF2": -1.57, "RPBE-D3": -1.61, "HSE06-D3": -1.87}], "agreement": {"margin": 0.05, "all methods": {"on_each_member's_sign": {"agree": 3, "disagree": 0}, "on_each_pair's_order": {"agree": 3, "disagree": 0}}, "rev-vdW-DF2 against r²SCAN+rVV10": {"on_each_member's_sign": {"agree": 3, "disagree": 0}, "on_each_pair's_order": {"agree": 3, "disagree": 0}, "mean_difference": 0.277, "mean_absolute_difference_as_percent_of_the_mean_size": 14.7, "mean_absolute_difference_in_changes_between_members_as_percent_of_their_mean_size": 63.9}, "RPBE-D3 against r²SCAN+rVV10": {"on_each_member's_sign": {"agree": 3, "disagree": 0}, "on_each_pair's_order": {"agree": 3, "disagree": 0}, "mean_difference": 0.21, "mean_absolute_difference_as_percent_of_the_mean_size": 11.2, "mean_absolute_difference_in_changes_between_members_as_percent_of_their_mean_size": 48.6}, "HSE06-D3 against r²SCAN+rVV10": {"on_each_member's_sign": {"agree": 3, "disagree": 0}, "on_each_pair's_order": {"agree": 3, "disagree": 0}, "mean_difference": -0.373, "mean_absolute_difference_as_percent_of_the_mean_size": 19.8, "mean_absolute_difference_in_changes_between_members_as_percent_of_their_mean_size": 83.3}, "ωB97M-V against r²SCAN+rVV10": {"on_each_member's_sign": {"agree": 2, "disagree": 0}, "on_each_pair's_order": {"agree": 1, "disagree": 0}, "mean_difference": -0.51, "mean_absolute_difference_as_percent_of_the_mean_size": 25.8, "mean_absolute_difference_in_changes_between_members_as_percent_of_their_mean_size": 102.8}}}]}